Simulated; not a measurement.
{"material": "P-43n Ag₃PO₄(110) on F-43m InAs(110)", "family": "junctions of semiconductors and insulators", "design": {"substrate": "InAs", "film": "Ag3PO4", "fit": 1}, "method": "One abrupt interface between two stoichiometric slabs in vacuum, at 0 K, with the film strained to the substrate. Indices are on the axes of each space group's standard setting. Each crystal was relaxed beforehand in r²SCAN+rVV10 in VASP. The learned potential PET-MAD ranked its faces and endings, and with D3 chose the arrangement, and but for magnetic metals and some other magnets set the film's thinning and inner displacements and each slab's far face, which DFT holds as they are. r²SCAN+rVV10 in our DFT code (PAW, 480 eV, dipole correction) relaxed up to 6 Å on each side of the interface, and the same atoms of each slab alone, for up to three pairs of endings. The values are those of the pair with the highest work of separation less the cost of its two cuts, which is the potential's less what the bare slabs gain in DFT. Band edges are those of the unstrained bulk crystals in HSE06, plus any spin–orbit shift from r²SCAN in VASP, lined up by the atoms' potentials in each slab's middle, and followed to the interface along any field there.", "check_against_measurements": {"summary": "The valence offsets were compared with published measurements on 103 pairs, whatever face was measured, and the conduction offsets on 40, many of them derived from measured gaps. They were 0.91 and 0.93 eV off (root mean square). Half of the valence offsets were within 0.38 eV, but 19 missed by over 1 eV, and the worst by 3.9 eV. Sorted afterwards, those with a face that is said to be made neutral by a partly filled plane, or with a warning of a field, did no better than predicting no change, and those with a gap of over 6 eV were about 1.2 eV off. The work and the dipole are unchecked. About a fifth of the library was added after this comparison: most of its magnets, ordered alloys and semimetals, every crystal of over 24 atoms, and those with Pr, Nd or a noble gas.", "properties": {"valence offset": {"bar": "missed, with a mean error in a change of 0.92 eV, against a bar of 0.35 and 1.76 for predicting no change", "least_change_taken_as_resolved": "0.95 eV"}, "conduction offset": {"bar": "missed, with a mean error in a change of 0.70 eV, against a bar of 0.35 and 1.42 for predicting no change", "least_change_taken_as_resolved": "0.95 eV"}}}, "known_limit": "Our DFT code often warns that a k-mesh, which is shifted off Γ, lacks the crystal's symmetry. For 107 bulk crystals with that warning, the HSE06 gaps were within 0.1 eV of VASP's. Its effect on the slabs is untested.", "warnings": ["Nothing tests how far the two crystals would react in time, or whether this interface could be grown. Other faces, endings or oxygen contents can give very different values."], "caution": "Some of these results are doubtful; see the notes after them.", "substrate": {"formula": "InAs", "space_group": "F-43m", "lattice_lengths_A": [6.088, 6.088, 6.088], "face": "(110)", "cells_in_the_ending": 1, "outer_planes_before_relaxing": "InAs, InAs at 2.2 Å", "on_the_relaxed_bare_face": "each element's outermost atom lies at a depth of 0.0 Å for As and 0.7 Å for In", "hse06_gap_eV": 0.29, "r2scan_rvv10_gap_without_spin_orbit_coupling_eV": 0.12, "spin_orbit_coupling_included": true, "bare_ionisation_energy_eV": 5.13, "bare_electron_affinity_eV": 4.84}, "film": {"formula": "Ag3PO4", "space_group": "P-43n", "lattice_lengths_A": [5.982, 5.982, 5.982], "face": "(110)", "cells_in_the_ending": 1, "outer_planes_before_relaxing": "Ag, Ag₂O₂ at 1.0 Å, P₂O₄ at 2.1 Å (the cut goes through a plane of Ag₂, and leaves it partly filled, with Ag)", "on_the_relaxed_bare_face": "each element's outermost atom lies at a depth of 0.0 Å for Ag, 0.2 Å for O and 1.4 Å for P", "note": "The lattice lengths are the unstrained crystal's, and the bare levels the strained film's.", "hse06_gap_eV": 1.77, "r2scan_rvv10_gap_without_spin_orbit_coupling_eV": 0.56, "spin_orbit_coupling_included": true, "bare_ionisation_energy_eV": 6.27, "bare_electron_affinity_eV": 4.5}, "fit": "1 cell of Ag₃PO₄(110) on 2 of InAs(110), with [001] along [001], in 52.4 Å² and 140 atoms; the film is strained by +1.8% and +1.8% in the plane and −2.9% along its normal", "values": {"valence_offset_eV": -1.42, "conduction_offset_eV": 0.06, "work_of_separation_J_per_m2": 1.04, "shortest_distance_across_A": 2.2, "interface_dipole_eV": -0.28, "alignment": "between types I and II, as the two conduction edges are nearly level"}, "standard_errors": {"valence_offset_eV": 0.2, "conduction_offset_eV": 0.2, "interface_dipole_eV": 0.2}, "definitions": {"valence_offset_eV": "The film's valence edge less the substrate's.", "conduction_offset_eV": "The film's conduction edge less the substrate's.", "work_of_separation_J_per_m2": "The energy to part the interface into two relaxed slabs, with the film still strained.", "shortest_distance_across_A": "The shortest distance between an atom of the substrate and one of the film.", "interface_dipole_eV": "How far joining raises the film's levels against the substrate's, from where a common vacuum level puts them.", "standard_errors": "Rough allowances for tied endings, a field in a slab, charge in r²SCAN's bands or a semimetal's gap on the k-mesh. They aren't statistical, and leave out the method's own error."}, "search": ["the learned potential PET-MAD, with D3's dispersion, relaxed 32 placings, and has a work of separation of 0.99 J/m² for this one", "InAs ends, before relaxing and in one cell of its face, in InAs, InAs at 2.2 Å", "Ag₃PO₄ ends, before relaxing and in one cell of its face, in Ag, Ag₂O₂ at 1.0 Å, P₂O₄ at 2.1 Å (the cut goes through a plane of Ag₂, and leaves it partly filled, with Ag)"], "other_endings": [], "bonding": "shortest distance across 2.20 Å (O–In, the film's atom first); contacts within 1.17 times their covalent radii and 0.7 Å of both atoms' shortest: O–In 3.8 per nm² at 2.20–2.26 Å, Ag–As 3.8 per nm² at 2.42–2.44 Å", "structure": {"cell_A": [[0.0, 6.088, 0.0], [-8.609, 0.0, 0.0], [0.0, 0.0, 60.48]], "symbols": "In As In As In As In As In As In As In As In As In As In As In As In As In As In As In As In As In As In As In As In As In As In As Ag O O Ag Ag P P O O O O Ag Ag O O Ag Ag O O Ag Ag P P O O O O Ag Ag O O Ag Ag O O Ag Ag P P O O O O Ag Ag O O Ag Ag O O Ag Ag P P O O O O Ag Ag O O Ag Ag O O Ag Ag P P O O O O Ag Ag O O Ag Ag O O Ag Ag P P O O O O Ag Ag O O Ag", "substrate_atoms": 44, "positions_from_the_learned_potential_A": [[-4.3, 0.43, 7.34], [-2.15, 1.72, 6.61], [-2.14, 3.03, 8.92], [-4.3, 4.55, 9.04], [-4.3, 0.02, 11.2], [-2.15, 1.55, 11.14], [-2.15, 3.04, 13.31], [-4.3, 4.57, 13.31], [-0.0, 6.09, 15.47], [-2.15, 1.52, 15.47], [-2.15, 3.04, 17.62], [-0.0, 4.57, 17.62], [-4.3, 0.0, 19.77], [-2.15, 1.52, 19.77], [-2.15, 3.04, 21.92], [-4.3, 4.57, 21.92], [-4.32, 0.03, 24.06], [-2.12, 1.49, 24.01], [-2.12, 3.03, 26.11], [-4.31, 4.45, 26.1], [-4.35, 6.0, 28.17], [-2.29, 1.46, 28.16], [-8.61, 0.43, 7.34], [-6.45, 1.72, 6.61], [-6.45, 3.03, 8.92], [-8.6, 4.55, 9.04], [-8.61, 0.02, 11.2], [-6.45, 1.55, 11.14], [-6.46, 3.04, 13.31], [0.0, 4.57, 13.31], [-4.3, 6.09, 15.47], [-6.46, 1.52, 15.47], [-6.46, 3.04, 17.62], [-4.3, 4.57, 17.62], [0.0, 0.0, 19.77], [-6.46, 1.52, 19.77], [-6.46, 3.04, 21.92], [0.0, 4.57, 21.92], [-0.0, 6.01, 24.14], [-6.5, 1.5, 24.05], [-6.51, 3.04, 26.18], [-0.01, 4.6, 26.42], [-8.6, 0.41, 28.44], [-6.32, 1.57, 28.34], [-2.93, 6.07, 53.87], [-4.85, 0.99, 53.68], [-0.08, 3.78, 53.5], [-7.97, 1.83, 53.02], [-5.47, 5.04, 53.05], [-4.6, 1.92, 52.44], [-0.15, 4.8, 52.39], [-1.49, 5.6, 52.37], [-7.63, 5.87, 52.5], [-5.71, 2.99, 52.44], [-3.21, 2.58, 52.52], [-3.25, 4.72, 51.24], [-1.52, 1.92, 51.23], [-4.68, 1.06, 51.14], [-0.08, 4.1, 50.99], [-6.75, 0.9, 50.32], [-6.63, 3.92, 50.27], [-0.24, 1.09, 49.5], [-4.55, 4.12, 49.48], [-3.54, 1.95, 49.23], [-1.27, 5.05, 49.19], [-0.24, 1.98, 48.21], [-4.55, 5.03, 48.22], [-5.81, 5.93, 48.19], [-3.28, 5.92, 48.24], [-1.51, 2.88, 48.24], [-7.59, 2.88, 48.19], [-7.75, 5.06, 47.22], [-5.63, 2.02, 47.23], [-0.25, 1.08, 46.96], [-4.54, 4.13, 46.96], [-2.4, 0.47, 46.16], [-2.4, 3.52, 46.16], [-4.54, 1.08, 45.36], [-0.25, 4.13, 45.37], [-7.74, 2.01, 45.11], [-5.64, 5.06, 45.09], [-4.55, 1.98, 44.11], [-0.24, 5.03, 44.11], [-1.5, 5.93, 44.08], [-7.59, 5.92, 44.13], [-5.81, 2.88, 44.13], [-3.28, 2.88, 44.08], [-3.44, 5.06, 43.11], [-1.32, 2.02, 43.12], [-4.56, 1.08, 42.85], [-0.23, 4.13, 42.85], [-6.7, 0.47, 42.05], [-6.7, 3.52, 42.05], [-0.23, 1.08, 41.26], [-4.56, 4.13, 41.26], [-3.44, 2.01, 41.0], [-1.33, 5.06, 40.98], [-0.24, 1.98, 40.0], [-4.55, 5.03, 40.0], [-5.81, 5.93, 39.98], [-3.28, 5.92, 40.02], [-1.51, 2.88, 40.02], [-7.59, 2.88, 39.97], [-7.75, 5.06, 39.0], [-5.63, 2.02, 39.02], [-0.25, 1.08, 38.74], [-4.54, 4.13, 38.74], [-2.4, 0.47, 37.94], [-2.4, 3.52, 37.94], [-4.54, 1.08, 37.15], [-0.25, 4.13, 37.15], [-7.74, 2.01, 36.89], [-5.64, 5.06, 36.88], [-4.55, 1.98, 35.89], [-0.24, 5.03, 35.89], [-1.5, 5.93, 35.87], [-7.59, 5.92, 35.91], [-5.81, 2.88, 35.91], [-3.28, 2.88, 35.87], [-3.6, 5.01, 34.88], [-1.33, 1.99, 34.86], [-4.56, 1.09, 34.62], [-0.16, 4.09, 34.65], [-6.72, 0.48, 33.8], [-6.59, 3.65, 33.84], [-0.38, 0.77, 33.11], [-4.96, 3.78, 32.17], [-3.41, 2.01, 32.81], [-1.56, 4.49, 32.9], [-0.29, 1.55, 31.78], [-4.56, 5.2, 31.62], [-5.76, 0.05, 31.7], [-3.37, 5.71, 32.44], [-1.54, 2.43, 31.57], [-7.67, 2.5, 31.83], [-7.79, 4.66, 31.39], [-5.68, 2.4, 30.53], [-0.13, 0.46, 30.66], [-4.14, 5.02, 30.12], [-3.01, 3.16, 29.73]], "relaxed_positions_A": [[-4.3, 0.43, 7.34], [-2.15, 1.72, 6.61], [-2.14, 3.03, 8.92], [-4.3, 4.55, 9.04], [-4.3, 0.02, 11.2], [-2.15, 1.55, 11.14], [-2.15, 3.04, 13.31], [-4.3, 4.57, 13.31], [0.0, 6.09, 15.47], [-2.15, 1.52, 15.47], [-2.15, 3.04, 17.62], [0.0, 4.57, 17.62], [-4.3, 0.0, 19.77], [-2.15, 1.52, 19.77], [-2.15, 3.04, 21.92], [-4.3, 4.57, 21.92], [-4.31, 0.03, 24.06], [-2.12, 1.48, 24.02], [-2.1, 3.01, 26.14], [-4.29, 4.46, 26.12], [-4.35, 6.03, 28.18], [-2.28, 1.5, 28.23], [-8.61, 0.43, 7.34], [-6.45, 1.72, 6.61], [-6.45, 3.03, 8.92], [-8.6, 4.55, 9.04], [-8.61, 0.02, 11.2], [-6.45, 1.55, 11.14], [-6.46, 3.04, 13.31], [0.0, 4.57, 13.31], [-4.3, 6.09, 15.47], [-6.46, 1.52, 15.47], [-6.46, 3.04, 17.62], [-4.3, 4.57, 17.62], [0.0, 0.0, 19.77], [-6.46, 1.52, 19.77], [-6.46, 3.04, 21.92], [0.0, 4.57, 21.92], [0.0, 6.0, 24.15], [-6.5, 1.5, 24.05], [-6.49, 3.04, 26.18], [-0.0, 4.6, 26.43], [-8.59, 0.42, 28.44], [-6.32, 1.6, 28.36], [-2.95, 6.11, 53.87], [-4.87, 1.03, 53.68], [-0.1, 3.82, 53.51], [-7.99, 1.87, 53.02], [-5.49, 5.08, 53.05], [-4.62, 1.96, 52.45], [-0.17, 4.84, 52.39], [-1.51, 5.64, 52.37], [-7.65, 5.91, 52.5], [-5.73, 3.03, 52.44], [-3.23, 2.62, 52.53], [-3.27, 4.76, 51.24], [-1.54, 1.96, 51.23], [-4.7, 1.1, 51.15], [-0.1, 4.14, 50.99], [-6.77, 0.94, 50.32], [-6.65, 3.96, 50.27], [-0.26, 1.13, 49.5], [-4.56, 4.16, 49.48], [-3.56, 1.99, 49.24], [-1.29, 5.08, 49.19], [-0.26, 2.02, 48.22], [-4.57, 5.07, 48.22], [-5.83, 5.97, 48.2], [-3.3, 5.96, 48.24], [-1.53, 2.92, 48.24], [-7.61, 2.92, 48.19], [-7.77, 5.1, 47.22], [-5.65, 2.05, 47.24], [-0.27, 1.12, 46.96], [-4.56, 4.16, 46.96], [-2.42, 0.51, 46.16], [-2.42, 3.56, 46.16], [-4.56, 1.12, 45.37], [-0.27, 4.16, 45.37], [-7.76, 2.05, 45.11], [-5.66, 5.1, 45.1], [-4.57, 2.02, 44.11], [-0.26, 5.07, 44.11], [-1.52, 5.97, 44.09], [-7.61, 5.96, 44.13], [-5.83, 2.92, 44.13], [-3.3, 2.92, 44.09], [-3.46, 5.1, 43.11], [-1.34, 2.05, 43.13], [-4.58, 1.12, 42.85], [-0.25, 4.16, 42.85], [-6.72, 0.51, 42.06], [-6.72, 3.56, 42.05], [-0.25, 1.12, 41.26], [-4.58, 4.16, 41.26], [-3.46, 2.05, 41.01], [-1.35, 5.1, 40.99], [-0.26, 2.02, 40.0], [-4.57, 5.07, 40.0], [-5.83, 5.97, 39.98], [-3.3, 5.96, 40.02], [-1.53, 2.92, 40.02], [-7.61, 2.92, 39.98], [-7.77, 5.1, 39.0], [-5.65, 2.05, 39.02], [-0.27, 1.12, 38.74], [-4.56, 4.16, 38.74], [-2.42, 0.51, 37.95], [-2.42, 3.56, 37.95], [-4.56, 1.12, 37.15], [-0.27, 4.16, 37.15], [-7.76, 2.05, 36.9], [-5.66, 5.1, 36.88], [-4.57, 2.02, 35.89], [-0.26, 5.07, 35.89], [-1.52, 5.97, 35.87], [-7.61, 5.96, 35.91], [-5.83, 2.92, 35.91], [-3.3, 2.92, 35.87], [-3.59, 5.03, 34.85], [-1.31, 2.02, 34.87], [-4.58, 1.13, 34.63], [-0.2, 4.13, 34.65], [-6.71, 0.37, 33.81], [-6.64, 3.56, 33.83], [-0.38, 0.76, 33.14], [-4.96, 3.81, 32.18], [-3.42, 2.04, 32.82], [-1.55, 4.51, 32.84], [-0.3, 1.55, 31.82], [-4.57, 5.23, 31.65], [-5.77, 0.09, 31.73], [-3.38, 5.74, 32.48], [-1.54, 2.43, 31.6], [-7.68, 2.51, 31.88], [-7.77, 4.65, 31.31], [-5.68, 2.39, 30.57], [-0.12, 0.48, 30.69], [-4.14, 5.08, 30.15], [-3.0, 3.24, 29.76]], "largest_force_eV_per_A": 0.034}, "notes_on_the_results": {"warnings": ["r²SCAN all but closes InAs's gap, so its edges are less sure.", "Ag₃PO₄'s bare levels, and so the dipole, are those of its partly filled plane, and may be far from a real surface's. So may the line-up, where the crystals hardly bond.", "In r²SCAN's narrower gaps the two crystals' bands overlap, so charge that passes between them may make the offsets too small."]}, "run_times": ["structure search with the learned potential PET-MAD and D3 (140 atoms): 635 s on 16 vCPUs (AMD EPYC).", "r²SCAN+rVV10 potentials and edges of a bulk crystal in our DFT code, 2 runs (2 to 16 atoms): 4 to 12 s each on 16 vCPUs (AMD EPYC, Intel Xeon).", "HSE06 band edges of a bulk crystal in our DFT code, 2 runs (2 to 16 atoms): 6 to 15 s each on 16 vCPUs (AMD EPYC).", "r²SCAN+rVV10 relaxation of a slab in our DFT code, 3 runs (44 to 140 atoms): 39 to 445 s each on 16 vCPUs (AMD EPYC).", "r²SCAN+rVV10 single point of a slab in our DFT code, 3 runs (44 to 140 atoms): 24 to 350 s each on 16 vCPUs (AMD EPYC)."]}